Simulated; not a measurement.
{"formula": "Sc7Cu2Se2", "space_group": "Imm2", "property": "orbital make-up of the electronic states", "method": {"name": "r²SCAN, with Löwdin's projections of the states", "program": "our DFT code", "known_error": "In our tests on 61 crystals, our DFT code and VASP agreed within 0.05 eV on a centre and 1 point on a share nine times in ten, but another choice of orbitals often changes a share by 10 to 60% of itself, and typically moves a centre by 0.1 eV, or by 0.3 for an early metal's d and 0.7 for a metal's p."}, "notes": ["Our DFT code projects the states on free atoms' orbitals, made orthogonal by Löwdin's method, and our own script averages over energy, so counts and shares are approximate.", "A shell's centre is the mean energy of the middle 80% of its filled states, over all its element's atoms, and its marks are the means around their 10% and 90% points. Its count includes its share of the bonds, so a formally empty shell has one too.", "Energies are from the Fermi level, and states are counted down to −12 eV, or −17 for Sc 3d and Se 4p. A shell may have gaps between its marks, so its centre is a mean and needn't be a level. Weight in a distant band can pull a mark far out, and the centre too.", "Densities of states are of both spins, and are converged to about 5%, except beside narrow peaks and in dips. Those at the Fermi level are averaged over about 0.1 eV, so beside a steep edge they take in its tail.", "The rest of the states lies in shells that aren't named, such as most elements' outer s, or in no orbital, as between the atoms. Most metals' empty p shells aren't projected on, so their neighbours' counts and shares take in part of that weight.", "The d shell of Sc is wide enough to take in part of the neighbours' states, so its weight in the filled states and at the Fermi level can be too high.", "These states are calculated without spin–orbit coupling, which would split Se 4p."], "caution": "The crystal's structure or ground state is in some doubt; see the notes after the results.", "values": {"filled_shells": {"Sc 3d": {"electrons_per_atom": 1.9, "centre_eV": -1.55, "lower_mark_eV": -4.8, "upper_mark_eV": -0.2}, "Cu 3d": {"electrons_per_atom": 9.6, "centre_eV": -3.58, "lower_mark_eV": -3.8, "upper_mark_eV": -3.4}, "Se 4p": {"electrons_per_atom": 4.8, "centre_eV": -4.97, "lower_mark_eV": -6.1, "upper_mark_eV": -3.2}}, "states_at_the_fermi_level_per_eV_per_atom": 0.7, "mean_states_per_eV_per_atom_in_ranges_from_the_fermi_level": {"−1.5 to 0 eV": 0.73, "−0.3 to 0 eV": 0.71, "0 to 0.3 eV": 0.86, "0 to 1.5 eV": 0.97}, "shares_at_the_fermi_level_percent": {"Sc 3d": 83, "Cu 3d": 3, "Se 4p": 1, "the rest": 13}, "states_at_the_fermi_level_per_eV_per_atom_of_its_element": {"Sc 3d": 0.92, "Cu 3d": 0.1, "Se 4p": 0.032}}, "structure": {"cell": {"a": 3.673, "b": 13.829, "c": 8.764}, "sites": [["Sc", "2a", 0, 0, 0], ["Sc", "4d", 0, 0.1216, 0.4084], ["Sc", "4d", 0, 0.3157, 0.6187], ["Sc", "4d", 0, 0.3626, 0.2539], ["Cu", "4d", 0, 0.2361, 0.9231], ["Se", "2a", 0, 0, 0.6602], ["Se", "2b", 0, 0.5, 0.7543]], "relaxed_in": "r²SCAN", "starting_structure": "a guess, made by putting other elements into another crystal's structure, and relaxing or resizing it with learned potentials"}, "ground_state": {"method": "r²SCAN", "program": "our DFT code", "energy_above_hull_meV_per_atom": 7, "magnetic_order": "ferromagnetic", "kind_of_order_is_decided_in_this_method": false}, "notes_on_the_results": {"notes": ["Within 1.5 eV of the Fermi level the density of states, per eV and atom and averaged over about 0.1 eV, is highest (1.24) at +0.80 eV. Within 1.5 eV of the Fermi level it is lowest (0.47) at the lower end of that range.", "The remaining notes are on the crystal's structure and ground state.", "The magnetic order is undecided, since the lowest states are too close to rank with confidence. DFT often gives a metal weak moments that the real one lacks, so this one's may not be real."]}, "run_times": {"this_property": ["Our DFT code, r²SCAN single point with density of states (11 atoms, 11×11×11 k-mesh, 19×19×19 k-mesh for the density of states, spin-polarised): 8.5 min on 16 vCPUs (AMD EPYC)."]}}